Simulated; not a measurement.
{"formula": "Ba2Zr6PCl17", "space_group": "I4/m", "property": "orbital make-up of the electronic states", "method": {"name": "r²SCAN+rVV10, with Löwdin's projections of the states", "program": "our DFT code", "known_error": "In our tests on 61 crystals, our DFT code and VASP agreed within 0.05 eV on a centre and 1 point on a share nine times in ten, but another choice of orbitals often changes a share by 10 to 60% of itself, and typically moves a centre by 0.1 eV, or by 0.3 for an early metal's d and 0.7 for a metal's p."}, "notes": ["Our DFT code projects the states on free atoms' orbitals, made orthogonal by Löwdin's method, and our own script averages over energy, so counts and shares are approximate.", "A shell's centre is the mean energy of the middle 80% of its filled states, over all its element's atoms, and its marks are the means around their 10% and 90% points. Its count includes its share of the bonds, so a formally empty shell has one too.", "Energies are from the valence-band top, and states are counted down to −17 eV. A shell may have gaps between its marks, so its centre is a mean and needn't be a level. Weight in a distant band can pull a mark far out, and the centre too.", "The shares of the highest filled and the lowest empty state are means over any states that are degenerate with them. Those within 0.3 eV can differ, since a flatter band nearby can outweigh that state.", "The rest of the states lies in shells that aren't named, such as most elements' outer s, or in no orbital, as between the atoms. Most metals' empty p shells aren't projected on, so their neighbours' counts and shares take in part of that weight.", "The empty d shell of Ba is projected on for the shares, and not for the counts.", "The d shell of Ba is wide enough to take in part of the neighbours' states, so its weight in the filled states can be too high.", "These states are calculated without spin–orbit coupling, which would split Ba 5p.", "The remaining notes are on the crystal's structure and ground state.", "r²SCAN+rVV10 can choose the wrong magnetic order, or give one to a crystal that really has none."], "caution": "The crystal's structure or ground state is in some doubt; see the notes after the results.", "structure": {"cell": {"a": 11.43, "c": 10.024}, "sites": [["Ba", "4d", 0, 0.5, 0.25], ["Zr", "4e", 0, 0, 0.24], ["Zr", "8h", 0.0807, 0.1928, 0], ["P", "2a", 0, 0, 0], ["Cl", "2b", 0, 0, 0.5], ["Cl", "8h", 0.1484, 0.4093, 0], ["Cl", "8h", 0.1212, 0.7048, 0], ["Cl", "16i", 0.0842, 0.2124, 0.2559]], "relaxed_in": "r²SCAN+rVV10", "starting_structure": "a guess, made by putting other elements into another crystal's structure, and relaxing or resizing it with learned potentials"}, "values": {"filled_shells": {"Ba 5p": {"electrons_per_atom": 5.8, "centre_eV": -15.09, "lower_mark_eV": -15.2, "upper_mark_eV": -15.0}, "Zr 4d": {"electrons_per_atom": 2.7, "centre_eV": -4.46, "lower_mark_eV": -7.1, "upper_mark_eV": -1.1}, "P 3p": {"electrons_per_atom": 3.4, "centre_eV": -5.62, "lower_mark_eV": -7.3, "upper_mark_eV": -4.5}, "Cl 3p": {"electrons_per_atom": 5.5, "centre_eV": -5.7, "lower_mark_eV": -7.0, "upper_mark_eV": -4.5}}, "shares_within_0.3_eV_of_the_valence_band_top_percent": {"Zr 4d": 73, "Cl 3p": 18, "Ba 5d": 2, "the rest": 6}, "shares_within_0.3_eV_of_the_conduction_band_bottom_percent": {"Zr 4d": 86, "Cl 3p": 8, "Ba 5d": 2, "the rest": 4}, "shares_of_the_highest_filled_state_percent": {"Zr 4d": 73, "Cl 3p": 21, "the rest": 6}, "shares_of_the_lowest_empty_state_percent": {"Zr 4d": 87, "Cl 3p": 6, "Ba 5d": 3, "the rest": 4}}, "ground_state": {"method": "r²SCAN+rVV10", "program": "our DFT code", "energy_above_hull_meV_per_atom": 45, "magnetic_order": "antiferromagnetic"}, "notes_on_the_results": {"notes": ["The highest energy at which Ba 5p holds most of the states is −14.88 eV, and the next band begins 2.10 eV above that.", "The remaining notes are on the crystal's structure and ground state.", "In r²SCAN+rVV10, a gap as narrow as this crystal's is often half the real one, or less."]}, "run_times": {"this_property": ["Our DFT code, r²SCAN+rVV10 single point with density of states, 2 runs (26 atoms, 4×4×4 k-mesh, 8×8×8 k-mesh for the density of states, spin-polarised): 5.2 to 7.2 min each on 16 vCPUs (Intel Xeon).", "Of these, the runs added for the analysis of the shells (methods run: r²SCAN+rVV10) used 84 vCPU-minutes.", "Of these, the runs added for the analysis of the band edges (methods run: r²SCAN+rVV10) used 1.9 vCPU-hours.", "A calculation may also rest on runs that weren't added for it."]}}